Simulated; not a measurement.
{"formula": "Tl2Lu3Cu5S8", "space_group": "Cm", "property": "Bader charges", "method": {"name": "r²SCAN, with Bader's analysis of the density", "program": "our DFT code", "known_error": "In our tests on over 100 crystals, our DFT code's and VASP's mean charges of an element differed by 0.01 e in the median, and by about 0.3 e at most, in perchlorates, where our DFT code's match a calculation with all the electrons."}, "notes": ["Sites are numbered by element in the order of the structure's list, and are given only where an element's atoms differ by 0.05 e or more.", "A Bader charge is not an oxidation state: in a salt it's usually smaller, and in an alloy it also counts how the atoms share the space.", "Our own script averages the atoms' charges, and gives any maximum of the density on a bond between two like atoms of a non-metal or metalloid to those atoms.", "The values leave out spin–orbit coupling.", "The remaining notes are on the crystal's structure and ground state.", "r²SCAN puts Cu's and Ag's filled d levels too high, so such a compound's gap is typically 0.6 to 1.1 eV too narrow, and can close."], "structure": {"cell": {"a": 13.742, "b": 3.867, "c": 14.298, "beta": 111.56}, "sites": [["Tl", "2a", 0, 0, 0], ["Tl", "2a", 0.3737, 0, 0.5874], ["Lu", "2a", 0.0387, 0, 0.415], ["Lu", "2a", 0.1769, 0, 0.8008], ["Lu", "2a", 0.3354, 0, 0.1812], ["Cu", "2a", 0.3931, 0, 0.7934], ["Cu", "2a", 0.5866, 0, 0.2528], ["Cu", "2a", 0.6562, 0, 0.6054], ["Cu", "2a", 0.713, 0, 0.9956], ["Cu", "2a", 0.7861, 0, 0.3435], ["S", "2a", 0.0612, 0, 0.6048], ["S", "2a", 0.308, 0, 0.9911], ["S", "2a", 0.3881, 0, 0.3812], ["S", "2a", 0.5682, 0, 0.8435], ["S", "2a", 0.6776, 0, 0.4381], ["S", "2a", 0.6968, 0, 0.1607], ["S", "2a", 0.7984, 0, 0.7579], ["S", "2a", 0.9858, 0, 0.2155]], "relaxed_in": "r²SCAN", "starting_structure": "a guess, made by putting other elements into another crystal's structure, and relaxing or resizing it with learned potentials"}, "values": {"mean_charges_e": {"Tl": 0.63, "Lu": 1.95, "Cu": 0.46, "S": -1.18}, "charges_of_unlike_sites_e": {"S1": -1.17, "S2": -1.16, "S3": -1.24, "S4": -1.16, "S5": -1.17, "S6": -1.17, "S7": -1.11, "S8": -1.24}, "mean_basin_volumes_Å3": {"Tl": 26.9, "Lu": 13.4, "Cu": 13.4, "S": 24.0}}, "ground_state": {"method": "r²SCAN", "program": "our DFT code", "energy_above_hull_meV_per_atom": 0, "magnetic_order": "none"}, "run_times": {"this_property": ["Our DFT code, r²SCAN single point with Bader charges (18 atoms, 120 k-points): 38 s on 16 vCPUs (Intel Xeon)."]}}